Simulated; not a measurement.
{"material": "Pm-3m YPd₃(110) on Fd-3m Gd₂Ti₂O₇(110)", "family": "metals on semiconductors and insulators", "design": {"substrate": "Gd2Ti2O7", "film": "YPd3", "fit": 1}, "method": "One abrupt interface between two stoichiometric slabs in vacuum, at 0 K, with the film strained to the substrate. Indices are on the axes of each space group's standard setting. Each crystal was relaxed beforehand in r²SCAN+rVV10 in VASP. The learned potential PET-MAD ranked its faces and endings, and with D3 chose the arrangement, and but for magnetic metals and some other magnets set the film's thinning and inner displacements and each slab's far face, which DFT holds as they are. r²SCAN+rVV10 in our DFT code (PAW, 480 eV, dipole correction) relaxed up to 6 Å on each side of the interface, and the same atoms of each slab alone, for up to three pairs of endings. The values are those of the pair with the highest work of separation less the cost of its two cuts, which is the potential's less what the bare slabs gain in DFT. Band edges are those of the unstrained bulk crystals in HSE06, plus any spin–orbit shift from r²SCAN in VASP, lined up by the atoms' potentials in each slab's middle, and followed to the interface along any field there.", "check_against_measurements": {"summary": "The barriers were compared with published measurements on 249 pairs, whatever face was measured and with a pair's two barriers related by its measured gap, and were 0.45 eV off for electrons and 0.53 for holes (root mean square), with the largest misses on wide gaps. Their differences between two substrates under one metal beat predicting none, though for electrons only narrowly without the gaps of over 5 eV, but those between two metals on one substrate didn't: they were 0.44 eV off against 0.38, though 70% of those measured at 0.2 eV or more had the right sign. The works were compared with those of 62 pairs, mostly from liquid drops on ceramics or glass and then raised by 28% (the median by which the solid metals' calculated surface energies exceed their liquids' measured surface tensions), and were 0.76 J/m² too high on average, most of all on nitrides, SiC and diamond, and their differences were worse than predicting none (1.04 against 0.54 J/m²). The dipole is unchecked. Where two metals' barriers were calculated to differ by 0.65 eV or more, the measured difference was typically a third of that, so a ranking of metals is the calculation's, and may not hold in real contacts. The 25 electron barriers that were calculated at 0.6 eV or less, with 1.5 eV or more for holes, were 0.5 eV too low on average. About a fifth of the library was added after this comparison: most of its magnets, ordered alloys and semimetals, every crystal of over 24 atoms, and those with Pr, Nd or a noble gas. Eleven electron barriers with those metals, seven of them Cr's, were then 0.77 eV off, or 0.43 without Cr on BN, which was 2.2 eV too low. Three more were stopped unfinished.", "properties": {"electron barrier": {"bar": "missed, with an error in a change of substrate of 0.63 eV, against a bar of 0.40 and 1.31 for predicting no change", "least_change_taken_as_resolved": "0.65 eV"}, "hole barrier": {"bar": "missed, with an error in a change of substrate of 0.80 eV, against a bar of 0.40 and 1.71 for predicting no change", "least_change_taken_as_resolved": "0.8 eV"}}, "failed": {"a barrier's change between two metals on one substrate": "an error of 0.44 eV, against a bar of 0.40 and 0.38 for predicting no change", "work of separation": "an error in a change of 1.04 J/m², against a bar of 0.45 and 0.54 for predicting no change"}}, "known_limit": "Against measurements of liquid metals on crystals with a gap, this method's works of separation did worse than predicting no change. They are those of ideal, clean faces, and can be many times the measured ones, above all on diamond, SiC and nitrides. Where our DFT code holds a lanthanide's 4f shell in the core, it uses pslibrary's PAW files with an added f projector. That projector was set by agreement with VASP, so a repeat in VASP isn't wholly independent.", "warnings": ["The 4f electrons of Gd are held in the core, as for a trivalent atom, by pslibrary's PAW files with an added f projector that was set by agreement with VASP.", "Nothing tests how far the two crystals would react in time, or whether this interface could be grown. Other faces, endings or oxygen contents can give very different values."], "caution": "Some of these results are doubtful; see the notes after them.", "substrate": {"formula": "Gd2Ti2O7", "space_group": "Fd-3m", "lattice_lengths_A": [10.132, 10.132, 10.132], "face": "(110)", "cells_in_the_ending": 1, "outer_planes_before_relaxing": "O₂, GdTi at 0.3 Å, O₂ at 0.7 Å, Gd₂Ti₂O₆ at 2.1 Å (the cut goes through a plane of O₄, and leaves it partly filled, with O₂)", "on_the_relaxed_bare_face": "each element's outermost atom lies at a depth of 0.0 Å for O, 0.3 Å for Gd and 0.4 Å for Ti", "hse06_gap_eV": 4.49, "r2scan_rvv10_gap_without_spin_orbit_coupling_eV": 3.29, "spin_orbit_coupling_included": true, "bare_ionisation_energy_eV": 6.95, "bare_electron_affinity_eV": 2.46}, "film": {"formula": "YPd3", "space_group": "Pm-3m", "lattice_lengths_A": [4.083, 4.083, 4.083], "face": "(110)", "cells_in_the_ending": 1, "outer_planes_before_relaxing": "Pd, YPd at 1.4 Å, Pd₂ at 2.9 Å (the cut goes through a plane of Pd₂, and leaves it partly filled, with Pd)", "on_the_relaxed_bare_face": "each element's outermost atom lies at a depth of 0.0 Å for Pd and 1.1 Å for Y", "note": "The lattice lengths are the unstrained crystal's, and the bare levels the strained film's.", "bare_work_function_eV": 3.94}, "fit": "3 cells of YPd₃(110) on 1 of Gd₂Ti₂O₇(110), with [1-11] along [1-10], in 72.6 Å² and 180 atoms; the film is strained by +1.3% and +1.3% in the plane and −0.9% along its normal", "values": {"electron_barrier_eV": 0.84, "hole_barrier_eV": 3.65, "work_of_separation_J_per_m2": 1.24, "shortest_distance_across_A": 2.14, "interface_dipole_eV": 0.64}, "standard_errors": {"work_of_separation_J_per_m2": 0.12, "electron_barrier_eV": 0.2, "hole_barrier_eV": 0.2, "interface_dipole_eV": 0.1, "shortest_distance_across_A": 0.06}, "definitions": {"electron_barrier_eV": "The substrate's conduction edge less the Fermi level.", "hole_barrier_eV": "The Fermi level less the substrate's valence edge.", "work_of_separation_J_per_m2": "The energy to part the interface into two relaxed slabs, with the film still strained.", "shortest_distance_across_A": "The shortest distance between an atom of the substrate and one of the film.", "interface_dipole_eV": "How far joining raises the film's levels against the substrate's, from where a common vacuum level puts them.", "standard_errors": "Rough allowances for tied endings, a field in a slab, charge in r²SCAN's bands or a semimetal's gap on the k-mesh. They aren't statistical, and leave out the method's own error."}, "search": ["the learned potential PET-MAD, with D3's dispersion, relaxed 32 placings of 3 pairs of endings, and has a work of separation of 1.46 J/m² for this one", "Gd₂Ti₂O₇ ends, before relaxing and in one cell of its face, in O₂, GdTi at 0.3 Å, O₂ at 0.7 Å, Gd₂Ti₂O₆ at 2.1 Å (the cut goes through a plane of O₄, and leaves it partly filled, with O₂)", "YPd₃ ends, before relaxing and in one cell of its face, in Pd, YPd at 1.4 Å, Pd₂ at 2.9 Å (the cut goes through a plane of Pd₂, and leaves it partly filled, with Pd)", "the potential has no spin, and was given Y in place of Gd"], "other_endings": ["in the same DFT with YPd₃ ending in Pd₂, YPd at 1.4 Å, Pd₂ at 2.9 Å, which ranks 0.04 J/m² behind: electron barrier 1.08 eV, hole barrier 3.41 eV, dipole +0.94 eV and work of separation 1.11 J/m², with a bare work function of 4.47 eV for YPd₃ and Pd–O nearest across (its joined cell's furthest atom, of Pd, moved 0.68 Å)", "in the same DFT with YPd₃ ending in YPd, Pd₂ at 1.4 Å, YPd at 2.9 Å, which ranks 0.15 J/m² behind: electron barrier 0.44 eV, hole barrier 4.05 eV, dipole +0.44 eV and work of separation 1.01 J/m², with a bare work function of 3.34 eV for YPd₃ and Y–O nearest across (its joined cell's furthest atom, of O, moved 1.60 Å; less sure, for charge in r²SCAN's own bands and a rearranged joined cell)", "another pair of endings ties with the first, in this ranking or in the potential's alone, so its values could have come first"], "bonding": "shortest distance across 2.14 Å (Pd–O, the film's atom first); contacts within 1.17 times their covalent radii and 0.7 Å of both atoms' shortest: Pd–O 4.1 per nm² at 2.14–2.34 Å, Y–O 4.1 per nm² at 2.17–2.37 Å, Pd–Ti 4.1 per nm² at 2.61–2.78 Å, Pd–Gd 4.1 per nm² at 3.23–3.88 Å", "structure": {"cell_A": [[7.165, 0.0, 0.0], [0.0, 10.132, 0.0], [0.0, 0.0, 48.0]], "symbols": "O O Gd Ti O O Gd Gd Ti Ti O O O O O O O O O O Gd Gd Ti Ti O O O O Gd Gd Ti Ti O O O O O O O O O O Gd Gd Ti Ti O O O O Gd Gd Ti Ti O O O O O O O O O O Gd Gd Ti Ti O O O O Gd Gd Ti Ti O O O O O O O O O O Gd Gd Ti Ti O O O O Gd Gd Ti Ti O O O O O O O O O O Gd Gd Ti Ti O O O O Gd Gd Ti Ti O O O O O O O O Gd Ti O O Pd Y Pd Pd Pd Y Pd Pd Pd Y Pd Pd Pd Y Pd Pd Pd Y Pd Pd Pd Y Pd Pd Pd Y Pd Pd Pd Y Pd Pd Pd Y Pd Pd Pd Y Pd Pd Pd Y Pd Pd Pd Y Pd Pd", "substrate_atoms": 132, "positions_from_the_learned_potential_A": [[2.02, 7.67, 7.32], [5.14, 7.67, 7.31], [7.16, 9.12, 7.64], [3.58, 8.65, 7.66], [5.0, 0.04, 7.85], [2.17, 0.04, 7.85], [5.36, 6.44, 9.29], [1.81, 6.44, 9.29], [5.28, 1.11, 9.34], [1.88, 1.1, 9.35], [7.16, 7.86, 9.32], [3.58, 5.24, 9.26], [3.58, 1.97, 9.25], [0.0, 0.84, 8.98], [3.58, 8.11, 9.38], [7.16, 4.92, 9.19], [5.14, 10.13, 10.78], [5.71, 2.63, 10.57], [1.45, 2.63, 10.57], [2.02, 10.12, 10.78], [3.58, 3.73, 10.76], [0.0, 8.75, 11.27], [3.58, 8.81, 11.24], [0.0, 3.93, 10.74], [2.13, 7.63, 11.42], [1.45, 5.11, 11.38], [5.72, 5.11, 11.38], [5.04, 7.63, 11.42], [1.73, 1.42, 12.84], [5.43, 1.41, 12.84], [1.81, 6.25, 12.85], [5.38, 6.26, 12.85], [3.58, 2.61, 12.77], [7.16, 0.07, 12.89], [7.16, 7.16, 12.87], [3.58, 5.59, 12.89], [7.16, 3.01, 12.83], [3.58, 9.74, 12.83], [1.46, 5.07, 14.29], [2.12, 7.6, 14.29], [5.04, 7.6, 14.29], [5.7, 5.07, 14.29], [0.0, 8.87, 14.62], [3.58, 3.8, 14.62], [0.0, 3.8, 14.62], [3.58, 8.87, 14.62], [5.7, 2.53, 14.95], [5.04, 0.0, 14.95], [2.12, 0.0, 14.95], [1.46, 2.53, 14.95], [5.37, 6.33, 16.41], [1.79, 6.33, 16.41], [5.37, 1.27, 16.41], [1.79, 1.27, 16.41], [0.0, 7.6, 16.41], [3.58, 5.07, 16.41], [3.58, 2.07, 16.41], [0.0, 0.47, 16.41], [3.58, 8.07, 16.41], [0.0, 4.6, 16.41], [5.04, 0.0, 17.87], [5.7, 2.53, 17.87], [1.46, 2.53, 17.87], [2.12, 0.0, 17.87], [3.58, 3.8, 18.2], [0.0, 8.87, 18.2], [3.58, 8.87, 18.2], [0.0, 3.8, 18.2], [2.12, 7.6, 18.53], [1.46, 5.07, 18.53], [5.7, 5.07, 18.53], [5.04, 7.6, 18.53], [1.79, 1.27, 19.99], [5.37, 1.27, 19.99], [1.79, 6.33, 19.99], [5.37, 6.33, 19.99], [3.58, 2.53, 19.99], [0.0, 0.0, 19.99], [0.0, 7.13, 19.99], [3.58, 5.53, 19.99], [0.0, 3.0, 19.99], [3.58, 9.66, 19.99], [1.46, 5.07, 21.45], [2.12, 7.6, 21.45], [5.04, 7.6, 21.45], [5.7, 5.07, 21.45], [0.0, 8.87, 21.78], [3.58, 3.8, 21.78], [0.0, 3.8, 21.78], [3.58, 8.87, 21.78], [5.7, 2.53, 22.11], [5.04, 0.0, 22.11], [2.12, 0.0, 22.11], [1.46, 2.53, 22.11], [5.33, 6.43, 23.51], [1.82, 6.43, 23.45], [5.41, 1.22, 23.51], [1.79, 1.23, 23.51], [0.0, 7.63, 23.6], [3.56, 5.12, 23.51], [3.58, 2.08, 23.54], [0.0, 0.48, 23.55], [3.57, 8.08, 23.59], [0.04, 4.62, 23.61], [5.01, 0.04, 25.02], [5.72, 2.54, 25.01], [1.43, 2.54, 24.99], [2.14, 0.02, 25.03], [3.6, 3.67, 25.14], [0.0, 8.83, 25.54], [3.61, 8.99, 25.48], [7.14, 3.71, 25.23], [2.11, 7.63, 25.75], [1.53, 5.0, 25.76], [5.59, 5.07, 25.57], [5.1, 7.66, 25.72], [1.79, 1.28, 27.08], [5.32, 1.29, 27.2], [1.74, 6.29, 26.98], [5.46, 6.26, 26.96], [3.56, 2.73, 27.0], [7.14, 0.08, 27.15], [0.02, 7.05, 27.17], [3.6, 5.94, 27.37], [7.16, 2.86, 27.18], [3.59, 9.85, 27.22], [1.47, 5.11, 28.76], [5.88, 4.84, 28.26], [3.69, 4.12, 28.74], [0.23, 3.67, 28.8], [4.83, 2.2, 29.25], [1.86, 2.48, 29.11], [0.8, 7.83, 40.69], [1.05, 0.41, 39.6], [5.81, 8.84, 39.39], [3.46, 9.71, 38.14], [1.11, 8.05, 38.05], [5.87, 8.88, 36.64], [1.11, 0.45, 36.7], [1.09, 8.04, 35.24], [3.48, 9.72, 35.24], [1.07, 0.5, 33.66], [5.87, 8.89, 33.79], [3.53, 9.64, 32.46], [1.05, 8.02, 32.53], [6.04, 9.0, 30.78], [1.78, 9.28, 30.32], [4.03, 8.61, 28.94], [3.19, 4.45, 40.69], [3.44, 7.16, 39.6], [1.03, 5.46, 39.39], [5.84, 6.33, 38.14], [3.5, 4.67, 38.05], [1.09, 5.5, 36.64], [3.5, 7.2, 36.7], [3.48, 4.66, 35.24], [5.87, 6.35, 35.24], [3.49, 7.14, 33.88], [1.12, 5.51, 33.83], [5.88, 6.39, 32.48], [3.52, 4.59, 32.18], [1.1, 5.78, 30.93], [3.45, 7.21, 31.11], [5.52, 6.21, 29.87], [5.58, 1.07, 40.69], [5.83, 3.79, 39.6], [3.42, 2.08, 39.39], [1.07, 2.95, 38.14], [5.89, 1.3, 38.05], [3.48, 2.13, 36.64], [5.88, 3.83, 36.7], [5.87, 1.28, 35.24], [1.09, 2.97, 35.24], [5.87, 3.82, 33.84], [3.46, 2.14, 33.74], [1.18, 3.15, 32.43], [5.74, 1.25, 32.45], [3.32, 1.65, 30.71], [5.99, 3.73, 31.02], [0.34, 1.46, 30.5]], "relaxed_positions_A": [[2.02, 7.67, 7.32], [5.14, 7.67, 7.31], [7.16, 9.12, 7.64], [3.58, 8.65, 7.66], [5.0, 0.04, 7.85], [2.17, 0.04, 7.85], [5.36, 6.44, 9.29], [1.81, 6.44, 9.29], [5.28, 1.11, 9.34], [1.88, 1.1, 9.35], [7.16, 7.86, 9.32], [3.58, 5.24, 9.26], [3.58, 1.97, 9.25], [0.0, 0.84, 8.98], [3.58, 8.11, 9.38], [7.16, 4.92, 9.19], [5.14, 10.13, 10.78], [5.71, 2.63, 10.57], [1.45, 2.63, 10.57], [2.02, 10.12, 10.78], [3.58, 3.73, 10.76], [0.0, 8.75, 11.27], [3.58, 8.81, 11.24], [0.0, 3.93, 10.74], [2.13, 7.63, 11.42], [1.45, 5.11, 11.38], [5.72, 5.11, 11.38], [5.04, 7.63, 11.42], [1.73, 1.42, 12.84], [5.43, 1.41, 12.84], [1.81, 6.25, 12.85], [5.38, 6.26, 12.85], [3.58, 2.61, 12.77], [7.16, 0.07, 12.89], [7.16, 7.16, 12.87], [3.58, 5.59, 12.89], [7.16, 3.01, 12.83], [3.58, 9.74, 12.83], [1.46, 5.07, 14.29], [2.12, 7.6, 14.29], [5.04, 7.6, 14.29], [5.7, 5.07, 14.29], [0.0, 8.87, 14.62], [3.58, 3.8, 14.62], [0.0, 3.8, 14.62], [3.58, 8.87, 14.62], [5.7, 2.53, 14.95], [5.04, 0.0, 14.95], [2.12, 0.0, 14.95], [1.46, 2.53, 14.95], [5.37, 6.33, 16.41], [1.79, 6.33, 16.41], [5.37, 1.27, 16.41], [1.79, 1.27, 16.41], [0.0, 7.6, 16.41], [3.58, 5.07, 16.41], [3.58, 2.07, 16.41], [0.0, 0.47, 16.41], [3.58, 8.07, 16.41], [0.0, 4.6, 16.41], [5.04, 0.0, 17.87], [5.7, 2.53, 17.87], [1.46, 2.53, 17.87], [2.12, 0.0, 17.87], [3.58, 3.8, 18.2], [0.0, 8.87, 18.2], [3.58, 8.87, 18.2], [0.0, 3.8, 18.2], [2.12, 7.6, 18.53], [1.46, 5.07, 18.53], [5.7, 5.07, 18.53], [5.04, 7.6, 18.53], [1.79, 1.27, 19.99], [5.37, 1.27, 19.99], [1.79, 6.33, 19.99], [5.37, 6.33, 19.99], [3.58, 2.53, 19.99], [0.0, 0.0, 19.99], [0.0, 7.13, 19.99], [3.58, 5.53, 19.99], [0.0, 3.0, 19.99], [3.58, 9.66, 19.99], [1.46, 5.07, 21.45], [2.12, 7.6, 21.45], [5.04, 7.6, 21.45], [5.7, 5.07, 21.45], [0.0, 8.87, 21.78], [3.58, 3.8, 21.78], [0.0, 3.8, 21.78], [3.58, 8.87, 21.78], [5.7, 2.53, 22.11], [5.04, 0.0, 22.11], [2.12, 0.0, 22.11], [1.46, 2.53, 22.11], [5.33, 6.44, 23.59], [1.82, 6.43, 23.52], [5.39, 1.22, 23.55], [1.78, 1.24, 23.56], [0.01, 7.65, 23.62], [3.57, 5.12, 23.53], [3.58, 2.07, 23.56], [-0.0, 0.51, 23.55], [3.57, 8.09, 23.58], [0.03, 4.57, 23.59], [5.03, 0.01, 25.02], [5.72, 2.54, 25.0], [1.43, 2.53, 25.03], [2.14, 0.0, 25.03], [3.64, 3.7, 25.23], [-0.01, 8.84, 25.58], [3.62, 8.98, 25.51], [7.1, 3.73, 25.27], [2.13, 7.62, 25.76], [1.48, 5.03, 25.71], [5.67, 5.07, 25.61], [5.08, 7.63, 25.7], [1.79, 1.3, 27.11], [5.31, 1.24, 27.39], [1.75, 6.26, 26.98], [5.46, 6.3, 27.08], [3.6, 2.7, 27.08], [7.16, 0.06, 27.23], [0.03, 7.05, 27.16], [3.58, 5.74, 27.2], [7.14, 2.88, 27.22], [3.58, 9.81, 27.21], [1.46, 5.17, 28.78], [5.89, 4.84, 28.27], [3.68, 4.14, 28.82], [0.26, 3.68, 28.86], [4.77, 2.19, 29.37], [1.86, 2.56, 29.14], [0.8, 7.85, 40.74], [1.06, 0.43, 39.65], [5.82, 8.86, 39.44], [3.46, 9.73, 38.19], [1.12, 8.07, 38.1], [5.87, 8.9, 36.69], [1.11, 0.47, 36.75], [1.09, 8.06, 35.3], [3.48, 9.75, 35.3], [1.08, 0.51, 33.78], [5.89, 8.9, 33.84], [3.56, 9.67, 32.51], [1.08, 8.06, 32.56], [6.04, 9.02, 30.91], [1.88, 9.33, 30.37], [4.08, 8.55, 28.92], [3.19, 4.47, 40.74], [3.44, 7.18, 39.65], [1.04, 5.48, 39.44], [5.85, 6.35, 38.19], [3.51, 4.7, 38.1], [1.09, 5.52, 36.69], [3.5, 7.22, 36.75], [3.48, 4.68, 35.3], [5.87, 6.37, 35.3], [3.51, 7.16, 33.94], [1.12, 5.54, 33.86], [5.91, 6.41, 32.48], [3.51, 4.62, 32.23], [1.13, 5.82, 30.99], [3.49, 7.24, 31.16], [5.52, 6.24, 29.85], [5.58, 1.1, 40.74], [5.83, 3.81, 39.65], [3.43, 2.11, 39.44], [1.07, 2.97, 38.19], [5.9, 1.32, 38.1], [3.48, 2.15, 36.69], [5.89, 3.85, 36.75], [5.87, 1.3, 35.3], [1.09, 2.99, 35.3], [5.87, 3.85, 33.9], [3.46, 2.16, 33.8], [1.16, 3.16, 32.48], [5.77, 1.28, 32.51], [3.26, 1.73, 30.86], [6.0, 3.76, 31.04], [0.33, 1.47, 30.52]], "largest_force_eV_per_A": 0.019}, "notes_on_the_results": {"warnings": ["Gd₂Ti₂O₇'s bare levels, and so the dipole, are those of its partly filled plane, and may be far from a real surface's. So may the line-up, where the crystals hardly bond.", "The joined cell has rearranged, moving an atom of Pd in YPd₃ by 2.0 Å, and another search could end elsewhere.", "The crystals have begun to react or mix, and the values include that. These atoms have lost at least half of their shortest bonds to their own crystal, and are bonded to the other: 1 O of Gd₂Ti₂O₇ (from Ti to Y)."]}, "run_times": ["structure search with the learned potential PET-MAD and D3 (180 atoms): 532 s on 16 vCPUs (AMD EPYC).", "r²SCAN+rVV10 potentials and edges of a bulk crystal in our DFT code (22 atoms): 9 s on 16 vCPUs (AMD EPYC).", "HSE06 band edges of a bulk crystal in our DFT code (22 atoms): 91 s on 60 vCPUs (AMD EPYC).", "r²SCAN+rVV10 relaxation of a slab in our DFT code, 4 runs (132 to 180 atoms): 854 to 3,357 s each on 16 vCPUs (AMD EPYC, Intel Xeon).", "r²SCAN+rVV10 single point of a slab in our DFT code, 3 runs (180 atoms): 938 to 1,687 s each on 60 vCPUs (AMD EPYC, Intel Xeon).", "r²SCAN+rVV10 single point of a slab in our DFT code (132 atoms): 787 s on 16 vCPUs (AMD EPYC).", "r²SCAN+rVV10 relaxation of a slab in our DFT code, 3 runs (48 atoms): 33 to 56 s each on 16 vCPUs (AMD EPYC).", "r²SCAN+rVV10 single point of a slab in our DFT code, 3 runs (48 atoms): 53 to 84 s each on 16 vCPUs (AMD EPYC)."]}